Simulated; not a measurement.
{"formula": "Y4MnSn8", "space_group": "Pmm2", "property": "Bader charges", "method": {"name": "r²SCAN, with Bader's analysis of the density", "program": "our DFT code", "known_error": "In our tests on over 100 crystals, our DFT code's and VASP's mean charges of an element differed by 0.01 e in the median, and by about 0.3 e at most, in perchlorates, where our DFT code's match a calculation with all the electrons."}, "notes": ["Sites are numbered by element in the order of the structure's list, and are given only where an element's atoms differ by 0.05 e or more.", "A Bader charge is not an oxidation state: in a salt it's usually smaller, and in an alloy it also counts how the atoms share the space.", "Our own script averages the atoms' charges, and gives any maximum of the density on a bond between two like atoms of a non-metal or metalloid to those atoms.", "Electrons between the atoms, as in an electride, count as an atom's unless the density has a maximum there.", "The values leave out spin–orbit coupling.", "The remaining notes are on the crystal's structure and ground state.", "r²SCAN can give a metal moments that are too large, or that the real one lacks, and can choose the wrong order."], "values": {"mean_charges_e": {"Y": 1.58, "Mn": 0.07, "Sn": -0.8}, "charges_of_unlike_sites_e": {"Y1": 1.58, "Y2": 1.55, "Y3": 1.53, "Y4": 1.65, "Sn1": -0.56, "Sn2": -1.24, "Sn3": -0.77, "Sn4": -0.65, "Sn5": -0.93, "Sn6": -0.65, "Sn7": -1.01, "Sn8": -0.57}, "mean_basin_volumes_Å3": {"Y": 17.6, "Mn": 16.8, "Sn": 30.9}}, "structure": {"cell": {"a": 4.443, "b": 4.348, "c": 17.315}, "sites": [["Y", "1a", 0, 0, 0], ["Y", "1b", 0, 0.5, 0.1972], ["Y", "1c", 0.5, 0, 0.4838], ["Y", "1d", 0.5, 0.5, 0.6993], ["Mn", "1a", 0, 0, 0.7749], ["Sn", "1a", 0, 0, 0.3426], ["Sn", "1a", 0, 0, 0.6267], ["Sn", "1b", 0, 0.5, 0.5136], ["Sn", "1b", 0, 0.5, 0.8646], ["Sn", "1c", 0.5, 0, 0.1604], ["Sn", "1c", 0.5, 0, 0.8604], ["Sn", "1d", 0.5, 0.5, 0.0452], ["Sn", "1d", 0.5, 0.5, 0.337]], "relaxed_in": "r²SCAN", "starting_structure": "a guess, made by putting other elements into a known structure and scaling its cell"}, "ground_state": {"method": "r²SCAN", "program": "our DFT code", "energy_above_hull_meV_per_atom": 41, "magnetic_order": "antiferromagnetic"}, "run_times": {"this_property": ["Our DFT code, r²SCAN single point with Bader charges (26 atoms, 128 k-points, spin-polarised): 1.8 min on 16 vCPUs (AMD EPYC)."]}}